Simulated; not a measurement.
{"material": "P6₃/mmc Ru(10-10) on Fm-3m GeTe(100)", "family": "metals on semiconductors and insulators", "design": {"substrate": "GeTe Fm-3m", "film": "Ru", "fit": 1}, "method": "One abrupt interface between two stoichiometric slabs in vacuum, at 0 K, with the film strained to the substrate. Indices are on the axes of each space group's standard setting. Each crystal was relaxed beforehand in r²SCAN+rVV10 in VASP. The learned potential PET-MAD ranked its faces and endings, and with D3 chose the arrangement, and but for magnetic metals and some other magnets set the film's thinning and inner displacements and each slab's far face, which DFT holds as they are. r²SCAN+rVV10 in our DFT code (PAW, 480 eV, dipole correction) relaxed up to 6 Å on each side of the interface, and the same atoms of each slab alone, for up to three pairs of endings. The values are those of the pair with the highest work of separation less the cost of its two cuts, which is the potential's less what the bare slabs gain in DFT. Band edges are those of the unstrained bulk crystals in HSE06, plus any spin–orbit shift from r²SCAN in VASP, lined up by the atoms' potentials in each slab's middle, and followed to the interface along any field there.", "check_against_measurements": {"summary": "The barriers were compared with published measurements on 249 pairs, whatever face was measured and with a pair's two barriers related by its measured gap, and were 0.45 eV off for electrons and 0.53 for holes (root mean square), with the largest misses on wide gaps. Their differences between two substrates under one metal beat predicting none, though for electrons only narrowly without the gaps of over 5 eV, but those between two metals on one substrate didn't: they were 0.44 eV off against 0.38, though 70% of those measured at 0.2 eV or more had the right sign. The works were compared with those of 62 pairs, mostly from liquid drops on ceramics or glass and then raised by 28% (the median by which the solid metals' calculated surface energies exceed their liquids' measured surface tensions), and were 0.76 J/m² too high on average, most of all on nitrides, SiC and diamond, and their differences were worse than predicting none (1.04 against 0.54 J/m²). The dipole is unchecked. Where two metals' barriers were calculated to differ by 0.65 eV or more, the measured difference was typically a third of that, so a ranking of metals is the calculation's, and may not hold in real contacts. The 25 electron barriers that were calculated at 0.6 eV or less, with 1.5 eV or more for holes, were 0.5 eV too low on average. About a fifth of the library was added after this comparison: most of its magnets, ordered alloys and semimetals, every crystal of over 24 atoms, and those with Pr, Nd or a noble gas. Eleven electron barriers with those metals, seven of them Cr's, were then 0.77 eV off, or 0.43 without Cr on BN, which was 2.2 eV too low. Three more were stopped unfinished.", "properties": {"electron barrier": {"bar": "missed, with an error in a change of substrate of 0.63 eV, against a bar of 0.40 and 1.31 for predicting no change", "least_change_taken_as_resolved": "0.65 eV"}, "hole barrier": {"bar": "missed, with an error in a change of substrate of 0.80 eV, against a bar of 0.40 and 1.71 for predicting no change", "least_change_taken_as_resolved": "0.8 eV"}}, "failed": {"a barrier's change between two metals on one substrate": "an error of 0.44 eV, against a bar of 0.40 and 0.38 for predicting no change", "work of separation": "an error in a change of 1.04 J/m², against a bar of 0.45 and 0.54 for predicting no change"}}, "known_limit": "Against measurements of liquid metals on crystals with a gap, this method's works of separation did worse than predicting no change. They are those of ideal, clean faces, and can be many times the measured ones, above all on diamond, SiC and nitrides. Our DFT code often warns that a k-mesh, which is shifted off Γ, lacks the crystal's symmetry. For 107 bulk crystals with that warning, the HSE06 gaps were within 0.1 eV of VASP's. Its effect on the slabs is untested.", "warnings": ["Spin–orbit coupling may close or invert GeTe's gap, which these edges don't allow for, so they may be out by a few tenths of an eV.", "Nothing tests how far the two crystals would react in time, or whether this interface could be grown. Other faces, endings or oxygen contents can give very different values."], "caution": "Some of these results are doubtful; see the notes after them.", "substrate": {"formula": "GeTe", "space_group": "Fm-3m", "lattice_lengths_A": [5.945, 5.945, 5.945], "face": "(100)", "cells_in_the_ending": 1, "outer_planes_before_relaxing": "GeTe, GeTe at 3.0 Å", "on_the_relaxed_bare_face": "each element's outermost atom lies at a depth of 0.0 Å for Te and 0.2 Å for Ge", "hse06_gap_eV": 0.28, "r2scan_rvv10_gap_without_spin_orbit_coupling_eV": 0.12, "spin_orbit_coupling_included": true, "bare_ionisation_energy_eV": 4.28, "bare_electron_affinity_eV": 4.0}, "film": {"formula": "Ru", "space_group": "P6_3/mmc", "lattice_lengths_A": [2.699, 2.699, 4.267], "face": "(10-10)", "cells_in_the_ending": 1, "outer_planes_before_relaxing": "Ru, Ru at 0.8 Å, Ru at 2.3 Å", "note": "The lattice lengths are the unstrained crystal's, and the bare levels the strained film's.", "bare_work_function_eV": 4.77}, "fit": "3 cells of Ru(10-10) on 2 of GeTe(100), with [0001] along [011], in 35.3 Å² and 62 atoms; the film is strained by +3.8% and −1.5% in the plane and −0.6% along its normal", "values": {"electron_barrier_eV": 0.39, "hole_barrier_eV": -0.1, "work_of_separation_J_per_m2": 3.04, "shortest_distance_across_A": 2.44, "interface_dipole_eV": 0.38}, "standard_errors": {"electron_barrier_eV": 0.2, "hole_barrier_eV": 0.2, "interface_dipole_eV": 0.2}, "definitions": {"electron_barrier_eV": "The substrate's conduction edge less the Fermi level.", "hole_barrier_eV": "The Fermi level less the substrate's valence edge.", "work_of_separation_J_per_m2": "The energy to part the interface into two relaxed slabs, with the film still strained.", "shortest_distance_across_A": "The shortest distance between an atom of the substrate and one of the film.", "interface_dipole_eV": "How far joining raises the film's levels against the substrate's, from where a common vacuum level puts them.", "standard_errors": "Rough allowances for tied endings, a field in a slab, charge in r²SCAN's bands or a semimetal's gap on the k-mesh. They aren't statistical, and leave out the method's own error."}, "search": ["the learned potential PET-MAD, with D3's dispersion, relaxed 32 placings, and has a work of separation of 2.85 J/m² for this one", "GeTe ends, before relaxing and in one cell of its face, in GeTe, GeTe at 3.0 Å", "Ru ends, before relaxing and in one cell of its face, in Ru, Ru at 0.8 Å, Ru at 2.3 Å"], "other_endings": [], "bonding": "shortest distance across 2.44 Å (Ru–Ge, the film's atom first); contacts within 1.17 times their covalent radii and 0.7 Å of both atoms' shortest: Ru–Ge 22.6 per nm² at 2.44–3.07 Å, Ru–Te 8.5 per nm² at 2.61–2.73 Å", "structure": {"cell_A": [[4.204, 0.0, 0.0], [0.0, 8.407, 0.0], [0.0, 0.0, 48.0]], "symbols": "Ge Te Ge Te Ge Te Ge Te Ge Te Ge Te Ge Te Ge Te Ge Te Ge Te Ge Te Ge Te Ge Te Ge Te Ge Te Ge Te Ru Ru Ru Ru Ru Ru Ru Ru Ru Ru Ru Ru Ru Ru Ru Ru Ru Ru Ru Ru Ru Ru Ru Ru Ru Ru Ru Ru Ru Ru", "substrate_atoms": 32, "positions_from_the_learned_potential_A": [[2.1, 2.27, 7.62], [0.0, 8.29, 7.45], [4.2, 0.09, 10.29], [2.1, 2.0, 10.41], [2.1, 2.1, 13.43], [0.0, 0.0, 13.43], [0.0, 0.0, 16.4], [2.1, 2.1, 16.4], [2.1, 2.1, 19.37], [0.0, 0.0, 19.37], [0.0, 0.0, 22.35], [2.1, 2.1, 22.35], [1.88, 2.09, 25.2], [0.05, 8.4, 25.3], [3.7, 8.37, 29.16], [2.27, 2.06, 28.19], [2.1, 6.47, 7.62], [0.0, 4.08, 7.45], [4.2, 4.3, 10.29], [2.1, 6.2, 10.41], [2.1, 6.31, 13.43], [0.0, 4.2, 13.43], [0.0, 4.2, 16.4], [2.1, 6.31, 16.4], [2.1, 6.31, 19.37], [0.0, 4.2, 19.37], [0.0, 4.2, 22.35], [2.1, 6.31, 22.35], [1.87, 6.3, 25.18], [0.05, 4.19, 25.29], [3.69, 4.15, 29.16], [2.06, 6.27, 28.41], [3.5, 3.46, 40.55], [1.4, 2.06, 39.91], [3.5, 2.06, 38.37], [1.4, 0.66, 37.62], [3.5, 3.47, 36.03], [1.4, 2.06, 35.31], [3.5, 2.06, 33.77], [1.4, 0.67, 32.98], [3.49, 3.45, 31.51], [1.38, 2.07, 30.67], [3.5, 6.27, 40.55], [1.4, 4.86, 39.91], [3.5, 4.87, 38.37], [1.4, 3.46, 37.62], [3.5, 6.27, 36.03], [1.4, 4.88, 35.29], [3.5, 4.88, 33.71], [1.4, 3.45, 32.98], [3.5, 6.27, 31.44], [1.4, 4.85, 30.61], [3.5, 0.66, 40.55], [1.4, 7.67, 39.91], [3.5, 7.67, 38.37], [1.4, 6.27, 37.62], [3.5, 0.66, 36.03], [1.4, 7.66, 35.28], [3.5, 7.66, 33.71], [1.4, 6.27, 32.94], [3.49, 0.68, 31.5], [1.4, 7.69, 30.61]], "relaxed_positions_A": [[2.1, 2.27, 7.62], [0.0, 8.29, 7.45], [4.2, 0.09, 10.29], [2.1, 2.0, 10.41], [2.1, 2.1, 13.43], [0.0, 0.0, 13.43], [0.0, 0.0, 16.4], [2.1, 2.1, 16.4], [2.1, 2.1, 19.37], [0.0, 0.0, 19.37], [0.0, 0.0, 22.35], [2.1, 2.1, 22.35], [1.87, 2.11, 25.15], [0.0, 8.4, 25.26], [3.66, 8.35, 29.24], [2.26, 2.06, 28.2], [2.1, 6.47, 7.62], [0.0, 4.08, 7.45], [4.2, 4.3, 10.29], [2.1, 6.2, 10.41], [2.1, 6.31, 13.43], [0.0, 4.2, 13.43], [0.0, 4.2, 16.4], [2.1, 6.31, 16.4], [2.1, 6.31, 19.37], [0.0, 4.2, 19.37], [0.0, 4.2, 22.35], [2.1, 6.31, 22.35], [1.88, 6.31, 25.13], [0.0, 4.2, 25.26], [3.66, 4.18, 29.24], [2.0, 6.27, 28.43], [3.49, 3.46, 40.59], [1.39, 2.06, 39.95], [3.49, 2.06, 38.42], [1.39, 0.66, 37.67], [3.49, 3.47, 36.08], [1.39, 2.06, 35.36], [3.49, 2.06, 33.8], [1.39, 0.67, 33.01], [3.49, 3.43, 31.55], [1.36, 2.06, 30.65], [3.49, 6.27, 40.59], [1.39, 4.86, 39.95], [3.49, 4.87, 38.42], [1.39, 3.46, 37.67], [3.49, 6.27, 36.08], [1.39, 4.87, 35.33], [3.49, 4.88, 33.75], [1.39, 3.46, 33.01], [3.5, 6.27, 31.48], [1.39, 4.87, 30.69], [3.49, 0.66, 40.59], [1.39, 7.67, 39.95], [3.49, 7.67, 38.42], [1.39, 6.27, 37.67], [3.49, 0.66, 36.08], [1.39, 7.67, 35.33], [3.49, 7.65, 33.75], [1.4, 6.27, 32.99], [3.49, 0.7, 31.55], [1.39, 7.66, 30.69]], "largest_force_eV_per_A": 0.028}, "notes_on_the_results": {"warnings": ["The Fermi level has reached r²SCAN's own valence band, whose carriers hold it back, so the barriers are less sure. The edges are read just behind the relaxed atoms.", "A negative barrier's size isn't reliable, since the edges were corrected after the charge had settled, and the k-mesh misses the band's extremum. It means that there is little or no barrier, and that the other is about the gap."]}, "run_times": ["structure search with the learned potential PET-MAD and D3 (62 atoms): 76 s on 16 vCPUs (Intel Xeon).", "r²SCAN+rVV10 potentials and edges of a bulk crystal in our DFT code (2 atoms): 3 s on 16 vCPUs (AMD EPYC).", "HSE06 band edges of a bulk crystal in our DFT code (2 atoms): 5 s on 16 vCPUs (AMD EPYC).", "r²SCAN+rVV10 relaxation of a slab in our DFT code, 3 runs (30 to 62 atoms): 37 to 220 s each on 16 vCPUs (AMD EPYC, Intel Xeon).", "r²SCAN+rVV10 single point of a slab in our DFT code, 3 runs (30 to 62 atoms): 30 to 145 s each on 16 vCPUs (AMD EPYC, Intel Xeon)."]}